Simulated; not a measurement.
{"reaction": "CoCp(CO) + cyclo[NHSiH2NHSiH2] → CoH(cyclo[NSiH2NHSiH2])Cp(CO)", "site": "cyclo[NHSiH2NHSiH2] stands for a silazane ring of two Si. The surface is silicon nitride.", "fragment": "CoCp(CO) is a fragment of the precursor CoCp(CO)2, and the cost of making it is left out.", "what": "Oxidative addition. It breaks H–N, and makes Co–H and Co–N.", "abbreviations": {"Cp": "cyclopentadienyl, C5H5"}, "about": "In area-selective deposition, unwanted growth often starts at a few sites or flaws of the surface that should stay bare. This is one first reaction at such a site, of a precursor, a fragment of one, an inhibitor, a co-reactant or a by-product. The second reactant is a small molecule that stands for one site of a surface, and its other groups only cap the bonds that would go on into the solid. It's free in the gas, so it lacks the solid's stiffness, crowding and neighbouring sites, and a cap that bends round and binds can set a value or a trend. Each molecule is taken as a monomer, though some dimerise, as many of Al's do. The entropies and rates are those of two free molecules, so they don't give a chance of sticking to a surface. The reaction was listed by rule, so the same pair may react faster in another way, and its molecules may never have been made. A complex may be held by a cap, and needn't be the lowest. Formulas show which atoms were joined at the start, and no multiple bonds.", "method": {"program": "PySCF 2.15.1, in Gaussian basis sets with density fitting. Elements beyond Kr have scalar-relativistic core potentials, and lighter ones no relativity.", "search": "The learned potential OrbMol-v2 searched each molecule's shapes, conformers and spins. It sought the path from random guesses with the bonds half made, and by drawing the free molecules together, and followed each saddle down on both sides. Isomers of one complex are taken to interconvert freely.", "structures": "The lowest few forms of each molecule and the lowest path's saddles were relaxed in ωB97X-D3(BJ), in def2-TZVP with def2-SVP on C and H. So were that path's intermediates, and the reactants' complex and the deepest one where the potential binds them by over 34 kJ/mol, in one whole spin. That functional also gave the harmonic vibrations (by finite differences), the dipoles, the Mayer bond orders and the Hirshfeld charges, whose free atoms are spherical, spin-restricted Hartree–Fock ones.", "energies": "Single points on those structures in def2-TZVPD, with no counterpoise correction. ωB97M-V is the main method, and each molecule has the spin that is lowest in it. Open shells are unrestricted, and so is a singlet saddle, pair's complex or molecule with a partly filled d shell, where ωB97X-D3(BJ) finds that lower. Those states were tested for stability only in that functional, from which the others start. The d⁰ molecules of Cr, Ru and Os were tested too, unless a doubt says otherwise, but are taken as open shells only where all four functionals prefer that by 8 kJ/mol or more, since exact exchange favours it. Other singlet molecules are restricted and untested. r²SCAN has no exact exchange, and usually puts barriers too low. Spin–orbit coupling is left out, but for the levels of free O, OH and halogen atoms, which are from separate first-order PBE0 runs in our DFT code.", "thermal_terms": "Ideal gases at 1 bar, of rigid rotors with unscaled harmonic vibrations, each in one conformer. The entropy of modes under about 100 cm⁻¹ is damped by Grimme's formula. All the methods share these terms.", "rates": "Transition-state theory from the free reactants over each saddle, with Eckart's tunnelling. That is in series with their meeting, as hard spheres 5 Å across, and with the products' parting, by detailed balance with such a meeting (or for a single product, with its falling apart at kT/h). They're forward rates, in the limit of high pressure, with any complex in a steady state. An error of 10 kJ/mol changes one eightfold at 300 °C. The shared entropies' error can be tenfold too, and isn't in the spread."}, "known_errors": ["Against measurements on small molecules, ωB97M-V missed three of our five marks. Its reaction enthalpies are off by 7 kJ/mol on average (8%) in 27 cases with no transition metal, which passed, and by 20 (24%) in 14 with one, which missed. Its 16 rates of abstraction are off threefold on average, which passed. Its 12 other rates are off twentyfold, and their changes between like cases by 106%, which missed. The worst are its only two of transition metals: Ti(NMe2)4 with NH3 is ten million times too slow, for no known reason, and Fe(CO)4 with H2, which changes spin, 20,000 times too fast. Its 20 activation energies are off by 7 kJ/mol (42%), which missed. In that order CCSD(T), which lacks that Ti case, is off by 6%, 16%, elevenfold, eightfold and 21%. Four more cases have no calculated rate. Nearly all the rates are of silanes and germanes, and none is of Mo, W, Ru, Rh or Ir, nor of an exchange between centres, a silylation, an addition to an oxo or a transfer of O.", "In 47 random cases with a rate, most of them small, a separate search from other random starts gave one over ten times higher in 1 (2%), by 300,000 times, and over ten times lower in 2.", "DFT refines only the potential's lowest saddle for a stage, unless that fails. ", "No site's model was checked against a measurement on a surface. So a small difference between two sites may be chance."], "molecules": {"CoCp(CO)": {"spin": "triplet", "charges_e": ["Co +0.15"], "dipole_D": 1.0, "symmetry_number": 1}, "cyclo[NHSiH2NHSiH2]": {"spin": "singlet", "reacting_bonds": ["H–N 1.00 Å, order 0.96"], "dipole_D": 0.0, "symmetry_number": 4}, "CoH(cyclo[NSiH2NHSiH2])Cp(CO)": {"spin": "singlet", "reacting_bonds": ["Co–H 1.44 Å, order 0.84", "Co–N 1.89 Å, order 0.79"], "charges_e": ["Co +0.12"], "dipole_D": 3.76, "symmetry_number": 1}}, "the_parted_bond_in_the_product": "H–N 2.32 Å, order 0.00", "reaction_enthalpy_at_298_K_kJ_mol": {"ωB97M-V": 42.0, "PW6B95-D3(BJ)": 52.1, "PBE0-D3(BJ)": 47.9, "r²SCAN-D4": -5.7, "range": "57.8 kJ/mol, 157% of their mean size", "signs": "differ"}, "of_which_zero_point_kJ_mol": 1.6, "reaction_entropy_at_298_K_J_mol_K": -184.7, "ωB97M-V_reaction_free_energy_at_1_bar_kJ_mol": {"100 °C": 111.8, "200 °C": 131.4, "300 °C": 151.0, "400 °C": 170.6}, "paths": [{"whole_spin": "singlet", "tries": 264, "path": "The lowest found. A lower one may exist.", "stages": [{"imaginary_mode_cm-1": "1022i", "enthalpy_over_the_free_reactants_at_298_K_kJ_mol": {"ωB97M-V": 81.9, "PW6B95-D3(BJ)": 85.8, "PBE0-D3(BJ)": 79.4, "r²SCAN-D4": 24.4, "range": "61.4 kJ/mol, 90% of their mean size", "signs": "agree"}, "of_which_zero_point_kJ_mol": -3.0, "entropy_at_298_K_J_mol_K": -187.4, "parting": ["H–N 1.54 Å, order 0.17"], "forming": ["Co–H 1.45 Å, order 0.70", "Co–N 1.90 Å, order 0.66"], "charge_on_the_first_reactants_atoms_e": 0.19, "structure_Å": "Co 0.00 0.00 0.00; C -0.69 -0.92 1.72; H -0.99 -0.40 2.63; C -1.54 -1.28 0.64; H -2.60 -1.05 0.55; C -0.73 -1.92 -0.34; H -1.08 -2.29 -1.30; C 0.60 -2.05 0.18; H 1.45 -2.48 -0.35; C 0.64 -1.44 1.45; H 1.51 -1.34 2.09; C 0.49 1.54 0.69; O 0.80 2.54 1.14; N 0.49 0.44 -1.79; H -0.77 0.76 -0.96; Si 0.31 -0.47 -3.24; H -1.09 -0.77 -3.63; H 1.03 -1.78 -3.28; N 1.09 0.82 -4.09; H 1.54 0.88 -4.99; Si 1.31 1.72 -2.62; H 0.63 3.04 -2.54; H 2.73 1.95 -2.23"}]}, {"whole_spin": "triplet", "tries": 264, "path": "The lowest found. A lower one may exist.", "stages": [{"saddle_between": "the reactants' complex and the product, by descents on the potential, whose saddle is like this one", "imaginary_mode_cm-1": "751i", "enthalpy_over_the_free_reactants_at_298_K_kJ_mol": {"ωB97M-V": 122.1, "PW6B95-D3(BJ)": 124.6, "PBE0-D3(BJ)": 118.8, "r²SCAN-D4": 90.9, "range": "33.7 kJ/mol, 30% of their mean size", "signs": "agree"}, "of_which_zero_point_kJ_mol": -12.1, "entropy_at_298_K_J_mol_K": -155.8, "parting": ["H–N 1.72 Å, order 0.15"], "forming": ["Co–H 1.46 Å, order 0.71", "Co–N 1.88 Å, order 0.80"], "charge_on_the_first_reactants_atoms_e": 0.19, "spin_on_them": 2.0, "structure_Å": "Co 0.00 0.00 0.00; C -1.02 -1.63 1.08; H -1.92 -1.45 1.67; C -0.99 -1.99 -0.30; H -1.85 -2.13 -0.95; C 0.37 -2.21 -0.66; H 0.73 -2.50 -1.65; C 1.18 -1.91 0.46; H 2.27 -1.95 0.50; C 0.32 -1.57 1.55; H 0.63 -1.34 2.57; C -0.74 1.38 1.16; O -1.31 2.13 1.79; N 0.79 0.86 -1.47; H -0.85 0.58 -1.04; Si 0.89 2.44 -2.19; H 1.63 3.46 -1.39; H -0.42 3.04 -2.55; N 1.79 1.73 -3.49; H 2.33 2.11 -4.25; Si 1.63 0.14 -2.81; H 2.91 -0.55 -2.47; H 0.83 -0.81 -3.62"}], "lowest_complexes_found": [{"what": "the reactants' complex", "enthalpy_over_the_free_reactants_at_298_K_kJ_mol": {"ωB97M-V": -47.3, "PW6B95-D3(BJ)": -44.2, "PBE0-D3(BJ)": -47.3, "r²SCAN-D4": -48.7, "range": "4.5 kJ/mol, 10% of their mean size", "signs": "agree"}, "entropy_at_298_K_J_mol_K": -157.7, "parting": ["H–N 1.01 Å, order 0.93"], "forming": ["Co–H 2.66 Å, order 0.02", "Co–N 2.19 Å, order 0.27"], "charge_on_the_first_reactants_atoms_e": -0.15, "spin_on_them": 1.94}]}], "rates": {"whole_spin": "singlet", "°C": [100, 200, 300, 400], "log10_rate_constant_cm3_per_molecule_and_s": {"ωB97M-V": [-27.4, -25.1, -23.5, -22.3], "PW6B95-D3(BJ)": [-28.0, -25.5, -23.8, -22.6], "PBE0-D3(BJ)": [-27.1, -24.8, -23.2, -22.1], "r²SCAN-D4": [-19.4, -18.7, -18.2, -17.8], "range": [8.6, 6.8, 5.6, 4.8]}, "ωB97M-V_log10_chance_per_collision": [-17.9, -15.6, -14.0, -12.9], "ωB97M-V_limited_at_300_°C_by": "a saddle", "ωB97M-V_tunnelling_factor_at_the_highest_saddle": [2.1, 1.6, 1.3, 1.2]}, "doubts": ["Some of these results are doubtful; see the notes after them."], "notes_on_the_results": {"doubts": ["cyclo[NHSiH2NHSiH2] has an imaginary mode, of 164i cm⁻¹, which is counted as real. A lower structure may lie near.", "The rate is the singlet path's, which the reactants in their lowest spins can reach only by a change of spin. That crossing wasn't calculated, and can make it far slower.", "The triplet path, which the reactants enter with no crossing, gives a log10 rate constant of -25.5 at 300 °C in ωB97M-V, which is what would remain if they never crossed on the way in."]}, "run_times": ["search over shapes, conformers and spins, with the learned potential OrbMol-v2, 3 runs (10 to 23 atoms): 28 to 405 s each on 4 vCPUs (AMD EPYC).", "ωB97X-D3(BJ) relaxations and vibrations, and single points in four functionals, in PySCF, 2 runs (10 to 13 atoms): 187 to 1,400 s each on 8 vCPUs (AMD EPYC).", "ωB97X-D3(BJ) relaxations and vibrations, and single points in four functionals, in PySCF (23 atoms): 8,404 s on 16 vCPUs (AMD EPYC).", "search for a reaction's path, with the learned potential OrbMol-v2, 6 runs (23 atoms): 722 to 950 s each on 16 vCPUs (AMD EPYC).", "ωB97X-D3(BJ) saddle search and vibrations, and single points in four functionals, in PySCF, 2 runs (23 atoms): 2,037 to 9,235 s each on 16 vCPUs (AMD EPYC).", "ωB97X-D3(BJ) relaxation of a complex, its vibrations, and single points in four functionals, in PySCF (23 atoms): 4,799 s on 16 vCPUs (AMD EPYC)."]}